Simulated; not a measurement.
{"formula": "La2GaSi", "space_group": "Amm2", "property": "orbital make-up of the electronic states", "method": {"name": "r²SCAN, with Löwdin's projections of the states", "program": "our DFT code", "known_error": "In our tests on 61 crystals, our DFT code and VASP agreed within 0.05 eV on a centre and 1 point on a share nine times in ten, but another choice of orbitals often changes a share by 10 to 60% of itself, and typically moves a centre by 0.1 eV, or by 0.3 for an early metal's d and 0.7 for a metal's p."}, "notes": ["Our DFT code projects the states on free atoms' orbitals, made orthogonal by Löwdin's method, and our own script averages over energy, so counts and shares are approximate.", "A shell's centre is the mean energy of the middle 80% of its filled states, over all its element's atoms, and its marks are the means around their 10% and 90% points. Its count includes its share of the bonds, so a formally empty shell has one too.", "Energies are from the Fermi level, and states are counted down to −12 eV, or −17 for La 5d, Ga 4s, Ga 4p and Si 3p. A shell may have gaps between its marks, so its centre is a mean and needn't be a level. Weight in a distant band can pull a mark far out, and the centre too.", "Densities of states are of both spins, and are converged to about 5%, except beside narrow peaks and in dips. Those at the Fermi level are averaged over about 0.1 eV, so beside a steep edge they take in its tail.", "The rest of the states lies in shells that aren't named, such as most elements' outer s, or in no orbital, as between the atoms. Most metals' empty p shells aren't projected on, so their neighbours' counts and shares take in part of that weight.", "The d shell of La is wide enough to take in part of the neighbours' states, so its weight in the filled states and at the Fermi level can be too high.", "The f shell of La is empty in the free atom, so its count is mixed in from other states, and its weight in the filled states and at the Fermi level depends much on the projection.", "The remaining notes are on the crystal's structure and ground state.", "r²SCAN can give a metal moments that are too large, or that the real one lacks, and can choose the wrong order."], "caution": "The crystal's structure or ground state is in some doubt; see the notes after the results.", "values": {"filled_shells": {"La 5d": {"electrons_per_atom": 2.1, "centre_eV": -1.65, "lower_mark_eV": -5.9, "upper_mark_eV": -0.3}, "La 4f": {"electrons_per_atom": 0.1, "centre_eV": -1.33, "lower_mark_eV": -4.2, "upper_mark_eV": -0.2}, "Ga 4s": {"electrons_per_atom": 1.1, "centre_eV": -6.1, "lower_mark_eV": -8.5, "upper_mark_eV": -3.1}, "Ga 4p": {"electrons_per_atom": 2.1, "centre_eV": -1.92, "lower_mark_eV": -6.3, "upper_mark_eV": -0.5}, "Si 3p": {"electrons_per_atom": 2.9, "centre_eV": -2.14, "lower_mark_eV": -5.1, "upper_mark_eV": -1.0}}, "states_at_the_fermi_level_per_eV_per_atom": 0.5, "mean_states_per_eV_per_atom_in_ranges_from_the_fermi_level": {"−1.5 to 0 eV": 0.77, "−0.3 to 0 eV": 0.58, "0 to 0.3 eV": 0.53, "0 to 1.5 eV": 0.72}, "shares_at_the_fermi_level_percent": {"La 5d": 69, "Ga 4p": 13, "La 4f": 5, "Si 3p": 5, "Ga 4s": 1, "the rest": 7}, "states_at_the_fermi_level_per_eV_per_atom_of_its_element": {"La 5d": 0.69, "La 4f": 0.054, "Ga 4s": 0.013, "Ga 4p": 0.26, "Si 3p": 0.1}}, "structure": {"cell": {"a": 4.14, "b": 4.57, "c": 11.452}, "sites": [["La", "2a", 0, 0, 0], ["La", "2b", 0.5, 0, 0.2835], ["Ga", "2a", 0, 0, 0.7074], ["Si", "2b", 0.5, 0, 0.5739]], "relaxed_in": "r²SCAN", "starting_structure": "a guess, made by putting other elements into a structure that a learned potential had relaxed, and scaling its cell"}, "ground_state": {"method": "r²SCAN", "program": "our DFT code", "energy_above_hull_meV_per_atom": 0, "magnetic_order": "ferromagnetic", "kind_of_order_is_decided_in_this_method": false}, "notes_on_the_results": {"notes": ["Within 1.5 eV of the Fermi level the density of states, per eV and atom and averaged over about 0.1 eV, is highest (1.03) at the upper end of that range. Within 1.5 eV of the Fermi level it is lowest (0.50) at −0.05 eV.", "The remaining notes are on the crystal's structure and ground state.", "The magnetic order is undecided, since a rougher run with opposed spins, which are slight within the atomic spheres, ended near or below parallel spins and wasn't followed up."]}, "run_times": {"this_property": ["Our DFT code, r²SCAN single point with density of states (4 atoms, 9×9×9 k-mesh, 16×16×16 k-mesh for the density of states, spin-polarised): 41 s on 16 vCPUs (AMD EPYC)."]}}